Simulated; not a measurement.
{"property": "energy of slip along a plane", "host": "Ta", "host_structure": "bcc", "slip": "slip by 1/2[1 -1 1] on (1 1 0)", "series": ["The slip by 1/2[1 -1 1] on (1 1 0) in bcc crystals", "Slip in bcc Ta"], "definition": "It's the generalised stacking-fault energy: the excess over the perfect crystal, for each unit of area, as the crystal above a plane slips on that below. Its highest value is the unstable fault energy, and isn't a dislocation's Peierls barrier. On the straight path the atoms and the cell relax only along the normal. Its second half mirrors its first. No atom relaxes along the vector, and the plane keeps its smallest cell, so a lower route may exist.", "method": "r²SCAN, with plane waves and PAW, in a leaning periodic cell of 9 atoms with no vacuum, and one slip plane in its 21 Å. The learned potential PET-MAD mapped 121 shifts, up to 1.0 Å to either side of the straight path. It found no route over 4% lower, and r²SCAN's top fell by under 2% when it was shaken and freed sideways. The plane waves faded out smoothly about a cutoff of 330 eV, with Gaussian smearing of 0.2 eV, and energies are taken to zero width. It was relaxed on 16×16×2 (generalised) k-points, and its energy is on 30×30×4 (generalised). The DFT code's search for lower electronic states ran on each final structure, and included magnetic ones. PBEsol, RPBE and LDA repeated the highest points as single points on r²SCAN's structures, at 300, 300 and 300 eV. The structures were scaled by 0.993 for PBEsol, 1.010 for RPBE and 0.984 for LDA, which brings the pure host to that functional's own volume. There is no spin–orbit coupling, and no vibration or temperature. Neighbours are listed out to 3.49 Å, or to 1.22 times the nearest one's distance if that is more.", "known_errors": "The energy of slip hasn't been checked against measurements. Cells half as long again moved six curves' tops by 0.3% on average. A search on a wider grid, with about four times the points, found no lower unbroken path for any of 20 curves drawn at random.", "geometry_r2SCAN": {"vector_in_the_printed_cells_ang": [0.954, -2.698, 0.0], "its_length_ang": 2.862, "gap_between_the_atomic_planes_ang": 2.337}, "straight_path": {"highest_energy_mJ_per_m2": {"r2SCAN": 765, "PBEsol": 763, "RPBE": 695, "LDA": 767}, "agreement": "The methods agree on the sign. They span 72, or 10% of their mean size.", "its_share_of_the_vector": 0.5, "steepest_slope_r2SCAN_GPa": 8.34, "curve_r2SCAN": {"share_of_the_vector": [0.1, 0.2, 0.3, 0.4, 0.5], "energy_mJ_per_m2": [118, 337, 564, 717, 765], "restoring_stress_GPa": [7.12, 8.33, 6.98, 3.43, 0.0], "expansion_along_the_normal_ang": [0.01, 0.04, 0.09, 0.13, 0.14], "shortest_distance_across_the_plane_ang": ["Ta–Ta 2.80", "Ta–Ta 2.78", "Ta–Ta 2.80", "Ta–Ta 2.83", "Ta–Ta 2.87"]}, "at_the_highest_point_r2SCAN": {"on_the_coarser_mesh_mJ_per_m2": 769, "nearest_inequivalent_atoms": [{"element": "Ta", "height_ang": -3.59, "neighbours_ang": "2 Ta at 2.848, 4 Ta at 2.862, 2 Ta at 2.870, 2 Ta at 3.292, 2 Ta at 3.305, 2 Ta at 3.312", "bader_charge_e": 0.02}, {"element": "Ta", "height_ang": -1.24, "neighbours_ang": "6 Ta at 2.863, 2 Ta at 2.870, 2 Ta at 3.305, 2 Ta at 3.312", "bader_charge_e": -0.02}], "cell_ang": [[2.862, 0.0, 0.0], [-0.954, 2.699, 0.0], [-1.431, 0.0, 21.175]], "atoms_ang": ["Ta 0.954 1.349 1.090", "Ta 0.000 0.000 3.433", "Ta 0.954 1.349 5.752", "Ta 0.000 0.000 8.099", "Ta 1.431 0.000 10.581", "Ta -0.477 1.349 12.928", "Ta 1.431 0.000 15.247", "Ta -0.477 1.349 17.590", "Ta 1.431 0.000 19.927"]}}, "perfect_crystal_r2SCAN": {"space_group": "Im-3m (229)", "unstrained_cell_to_which_the_indices_refer": {"a_ang": 3.305, "b_ang": 3.305, "c_ang": 3.305, "alpha": 90.0, "beta": 90.0, "gamma": 90.0}, "bulk_modulus_at_fixed_shape_and_sites_GPa": 200, "atoms": [{"element": "Ta", "neighbours_ang": "8 Ta at 2.862, 6 Ta at 3.305", "bader_charge_e": 0.0}]}, "run_times": ["r²SCAN relaxation of the perfect crystal, in the DFT code (1 atoms): 18 s on 8 vCPUs (AMD EPYC).", "a search of paths of slip on the learned potential PET-MAD (6 atoms): 18 s on 16 vCPUs (AMD EPYC).", "r²SCAN single points of the perfect crystal, in the DFT code (9 atoms): 131 s on 8 vCPUs (AMD EPYC).", "r²SCAN relaxations and single points along a slip, in the DFT code, 2 runs (9 atoms): 252 to 742 s each on 16 vCPUs (AMD EPYC).", "PBEsol search for the perfect crystal's volume, in the DFT code (1 atoms): 7 s on 8 vCPUs (AMD EPYC).", "PBEsol single points on r²SCAN's structures, in the DFT code (9 atoms): 173 s on 16 vCPUs (Intel Xeon).", "RPBE search for the perfect crystal's volume, in the DFT code (1 atoms): 6 s on 8 vCPUs (AMD EPYC).", "RPBE single points on r²SCAN's structures, in the DFT code (9 atoms): 144 s on 16 vCPUs (Intel Xeon 6975P-C).", "LDA search for the perfect crystal's volume, in the DFT code (1 atoms): 16 s on 8 vCPUs (Intel Xeon).", "LDA single points on r²SCAN's structures, in the DFT code (9 atoms): 419 s on 16 vCPUs (Intel Xeon)."]}